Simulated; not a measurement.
{"subject": "Diffusion of Ti along the Σ11 (332)[1-10] symmetric tilt boundary of Mo (bcc)", "series": ["Solutes and the host's own atoms diffusing along the Σ11 (332)[1-10] symmetric tilt boundary of Mo (bcc), in which the moving element changes", "Diffusion of Ti along grain boundaries of Mo (bcc), in which the boundary changes", "Diffusion of Ti along the Σ11 (332)[1-10] symmetric tilt boundary of metals, in which the host changes"], "method": "Plane-wave PAW r²SCAN, at a cutoff of 450 eV, with no spin–orbit coupling, zero-point energy, tunnelling or entropy. The periodic cell has 152 sites and one defect, 10.3 Å from its images. Its size is fixed, as are the atoms at its second boundary, 13.0 Å away. The perfect crystal's cell has 128 sites, and meshes that are about as dense. A learned potential proposed the defect's forms and the hops between them, some of several atoms at once, within about 4.5 Å of the boundary. An optimiser of ours then relaxed on r²SCAN's forces the forms that might be lowest, and the forms and saddles of the lowest routes, aiming at 0.03 eV/Å, on 4 k-points and with a Gaussian smearing of 0.25 eV. Those runs had no spin. It passed by those of the host's hops that the potential, corrected by the case's DFT results, put about 0.3 eV or more under their route's top. Hops in which atoms pass from site to site in a ring round the cell were left out. Each relaxed hop was traced from end to end, in steps that move no atom by more than about 1 Å, so a short one may have no points but its ends and its top. No frequencies were calculated. Each energy is a single point on 24 k-points, with a search for lower electronic states, extrapolated from a smearing of 0.15 eV. There the program solves a few k-points and interpolates to the rest, and the search's trials take a coarser mesh. The other methods are such single points on r²SCAN's deciding structures, on 24 k-points, scaled to their own volume of Mo: PBEsol (330 eV, lengths × 0.9932) and RPBE (330 eV, lengths × 1.008). Lengths, charges and moments are r²SCAN's. A route is a chain of hops that carries Ti on without end, at least partly along the named direction, and its migration barrier is its highest point over that defect's lowest form. A guest and its vacancy or extra atom travel together, within about half the cell's width, so routes on which they part are left out. Each activation energy counts from the lowest state in its own cell, so where the boundary binds the mover it can have a higher one than the crystal and still carry more. An activation energy adds the cost of forming that defect from the lowest state of Ti in the same cell, with the host's atoms taken from or given to the perfect crystal.", "known_errors": "In random cases without a gap, a second search, twice as hard and on another potential, changed the easiest direction's value by 0.03 eV on average (2% of the mean value), and by over 0.1 eV in 4 of 32, and the other direction's by 0.02 eV on average (1% of the mean value), and by over 0.1 eV in 3 of 32. In tests, mostly of metals' grain boundaries, a new search in a cell of about twice the area changed the easiest direction's value by 0.15 eV on average (8% of the mean value), and by over 0.1 eV in 7 of 12, and the other direction's by 0.13 eV on average (6% of the mean value), and by over 0.1 eV in 3 of 11. One ordered boundary or interface at 0 K isn't a real one, which is more disordered and has many routes.", "lab_check": "This sort missed its lab check, of activation energies in metals. Differences between guests in one metal were off by 0.41 eV, or 148% of their measured size. Differences between metals' self-diffusion were off by 0.50 eV, or 54% of their measured size. Most guests' measurements are of the triple product, which includes segregation, and were compared with the route's top over the guest in the perfect crystal. The median of three of our higher-energy boundaries stood for a polycrystal. Each was taken in its easiest direction, though a real polycrystal needs the harder ones too.", "clean_boundary": {"method": "r²SCAN", "crystal": "bcc", "sigma": 11, "disorientation_deg": 50.48, "energy_J_m2": 1.934, "excess_volume_A": 0.22, "work_of_separation_J_m2": 4.58, "roomiest_hole_radius_A": 2.0, "roomiest_hole_radius_in_the_bulk_A": 1.76, "repeat_in_coincidence_cells": 1, "found_by": "A search of 5,443 trials on interatomic potentials, ranked by the learned PET-MAD, varied the grains' slide, the boundary's number of atoms and its repeat, at the crystal's composition. r²SCAN relaxed the lowest candidates, and this is the lowest of those that ended soundly, or the simplest that ties with it. Another form lies within 3% of its energy."}, "in_the_perfect_crystal": [{"defect": "Ti on a site", "searched": {"PET-MAD": {"starts": 5, "forms": 1}, "r²SCAN": {"forms": 1}}, "forms": [{"form": "A", "Ti": {"neighbours_A": {"Mo": [2.74, 2.74, 2.74, 2.74, 2.74, 2.74, 2.74, 2.74, 3.14, 3.14, 3.14, 3.14, 3.14, 3.14]}, "next_atom_beyond_those_A": 4.46, "Voronoi_volume_A3": 15.8, "from_the_nearest_Mo_site_A": 0.0, "Bader_charge_e": 1.2}, "over_the_lowest_form_eV": {"r²SCAN": 0.0}}], "lowest_form_over_the_lowest_state_of_Ti_here_eV": {"r²SCAN": 0.0, "PBEsol": 0.0, "RPBE": 0.0}}, {"defect": "Ti in place of Mo, with one Mo vacancy", "searched": {"PET-MAD": {"starts": 25, "forms": 8, "paths": 19}, "r²SCAN": {"forms": 7, "paths": 3}}, "forms": [{"form": "A", "Ti": {"neighbours_A": {"Mo": [2.74, 2.74, 2.74, 2.74, 2.74, 2.74, 2.75, 2.75, 3.14, 3.14, 3.14, 3.14, 3.15, 3.15]}, "next_atom_beyond_those_A": 4.46, "Voronoi_volume_A3": 15.8, "from_the_nearest_Mo_site_A": 0.0, "Bader_charge_e": 1.21}, "emptiest_Mo_site_before_it_was_emptied": {"neighbours_A": {"Mo": [2.73, 2.73, 2.73, 2.73, 2.73, 2.73, 2.73, 2.73, 3.15, 3.15, 3.15, 3.15, 3.15, 3.15]}, "next_atom_beyond_those_A": 4.46, "Voronoi_volume_A3": 15.6}, "nearest_atom_to_that_site_now_A": 2.71, "Ti_to_that_A": 6.86, "over_the_lowest_form_eV": {"r²SCAN": 0.0}}, {"form": "B", "Ti": {"neighbours_A": {"Mo": [2.74, 2.74, 2.74, 2.74, 2.74, 2.74, 2.74, 2.74, 3.14, 3.14, 3.14, 3.14, 3.17, 3.17]}, "next_atom_beyond_those_A": 4.46, "Voronoi_volume_A3": 15.8, "from_the_nearest_Mo_site_A": 0.0, "Bader_charge_e": 1.19}, "emptiest_Mo_site_before_it_was_emptied": {"neighbours_A": {"Mo": [2.73, 2.73, 2.73, 2.73, 2.73, 2.73, 2.73, 2.73, 3.15, 3.15, 3.15, 3.15, 3.15, 3.15]}, "next_atom_beyond_those_A": 4.46, "Voronoi_volume_A3": 15.6}, "nearest_atom_to_that_site_now_A": 2.71, "Ti_to_that_A": 6.3, "over_the_lowest_form_eV": {"r²SCAN": 0.02}}, {"form": "C", "Ti": {"neighbours_A": {"Mo": [2.74, 2.74, 2.74, 2.74, 2.74, 2.74, 2.75, 2.75, 3.13, 3.13, 3.13, 3.13, 3.15, 3.15]}, "next_atom_beyond_those_A": 4.45, "Voronoi_volume_A3": 15.8, "from_the_nearest_Mo_site_A": 0.01, "Bader_charge_e": 1.21}, "emptiest_Mo_site_before_it_was_emptied": {"neighbours_A": {"Mo": [2.73, 2.73, 2.73, 2.73, 2.73, 2.73, 2.73, 2.73, 3.15, 3.15, 3.15, 3.15, 3.15, 3.15]}, "next_atom_beyond_those_A": 4.46, "Voronoi_volume_A3": 15.6}, "nearest_atom_to_that_site_now_A": 2.7, "Ti_to_that_A": 4.45, "over_the_lowest_form_eV": {"r²SCAN": 0.05}}, {"form": "D", "Ti": {"neighbours_A": {"Mo": [2.72, 2.72, 2.72, 2.76, 2.76, 2.76, 2.82, 3.09, 3.09, 3.09, 3.18, 3.18, 3.18]}, "next_atom_beyond_those_A": 4.36, "Voronoi_volume_A3": 17.5, "from_the_nearest_Mo_site_A": 0.09, "Bader_charge_e": 1.21}, "emptiest_Mo_site_before_it_was_emptied": {"neighbours_A": {"Mo": [2.73, 2.73, 2.73, 2.73, 2.73, 2.73, 2.73, 2.73, 3.15, 3.15, 3.15, 3.15, 3.15, 3.15]}, "next_atom_beyond_those_A": 4.46, "Voronoi_volume_A3": 15.6}, "nearest_atom_to_that_site_now_A": 2.64, "Ti_to_that_A": 2.64, "over_the_lowest_form_eV": {"r²SCAN": 0.14}}], "lowest_form_over_the_lowest_state_of_Ti_here_eV": {"r²SCAN": 3.07, "PBEsol": 2.99, "RPBE": 2.77}, "main_hops": [{"hop": 1, "between_forms": ["D", "D"], "atoms_that_move_A": [["Ti", 2.55]], "Ti_at_the_top": {"neighbours_A": {"Mo": [2.69, 2.69, 2.69, 2.69, 2.69, 2.69]}, "next_atom_beyond_those_A": 3.38, "Voronoi_volume_A3": 19.6, "Bader_charge_e": 1.18}, "top_over_its_two_ends_eV": {"r²SCAN": [1.12, 1.12]}, "top_over_the_lowest_form_eV": {"r²SCAN": 1.26}}, {"hop": 2, "between_forms": ["C", "D"], "atoms_that_move_A": [["Mo", 2.68]], "Mo_at_the_top": {"neighbours_A": {"Mo": [2.65, 2.65, 2.66, 2.69, 2.69, 2.7]}, "next_atom_beyond_those_A": 3.22, "Voronoi_volume_A3": 19.3, "Bader_charge_e": 0.09}, "top_over_its_two_ends_eV": {"r²SCAN": [1.44, 1.35]}, "top_over_the_lowest_form_eV": {"r²SCAN": 1.49}}], "lowest_route_in_any_direction": {"hops_in_a_repeat": 7, "repeat_A": 2.74, "highest_hop": 2, "migration_barrier_eV": {"r²SCAN": 1.49, "PBEsol": 1.4, "RPBE": 1.32}}}, {"defect": "Ti as an interstitial, or on a site beside an interstitial Mo atom", "not_calculated": "The learned potential put this defect's forms, and any routes that it found, over 1 eV above another's."}], "at_the_boundary": [{"defect": "Ti on a site", "searched": {"PET-MAD": {"starts": 23, "forms": 9}, "r²SCAN": {"forms": 4}}, "forms": [{"form": "A", "Ti": {"height_A": 0.74, "neighbours_A": {"Mo": [2.7, 2.7, 2.89, 2.9, 2.91, 2.91, 2.91, 3.08, 3.09, 3.19, 3.24, 3.34, 3.38, 3.38]}, "next_atom_beyond_those_A": 3.58, "Voronoi_volume_A3": 18.2, "from_the_nearest_Mo_site_A": 0.22, "Bader_charge_e": 1.22}, "over_the_lowest_form_eV": {"r²SCAN": 0.0}}, {"form": "B", "Ti": {"height_A": 4.49, "neighbours_A": {"Mo": [2.66, 2.73, 2.74, 2.74, 2.75, 2.75, 2.75, 2.75, 3.12, 3.13, 3.13, 3.14, 3.15, 3.15]}, "next_atom_beyond_those_A": 4.27, "Voronoi_volume_A3": 15.6, "from_the_nearest_Mo_site_A": 0.01, "Bader_charge_e": 1.2}, "over_the_lowest_form_eV": {"r²SCAN": 0.01}}, {"form": "C", "Ti": {"height_A": 2.4, "neighbours_A": {"Mo": [2.73, 2.74, 2.74, 2.77, 2.77, 2.81, 2.81, 2.97, 2.97, 3.18, 3.18, 3.19, 3.21, 3.4]}, "next_atom_beyond_those_A": 4.1, "Voronoi_volume_A3": 16.8, "from_the_nearest_Mo_site_A": 0.07, "Bader_charge_e": 1.23}, "over_the_lowest_form_eV": {"r²SCAN": 0.07}}], "lowest_form_over_the_lowest_state_of_Ti_here_eV": {"r²SCAN": 0.0, "PBEsol": 0.0, "RPBE": 0.0}}, {"defect": "Ti in place of Mo, with one Mo vacancy", "searched": {"PET-MAD": {"starts": 188, "forms": 195, "paths": 506}, "r²SCAN": {"forms": 22, "paths": 10, "further_tops_looked_at": 32}}, "forms": [{"form": "A", "Ti": {"height_A": 0.74, "neighbours_A": {"Mo": [2.72, 2.83, 2.87, 2.89, 2.95, 2.99, 3.05, 3.08, 3.15, 3.19, 3.25, 3.4, 3.41, 3.43, 3.6]}, "next_atom_beyond_those_A": 4.3, "Voronoi_volume_A3": 19.7, "from_the_nearest_Mo_site_A": 0.25, "Bader_charge_e": 1.24}, "emptiest_Mo_site_before_it_was_emptied": {"height_A": 0.65, "neighbours_A": {"Mo": [2.53, 2.55, 2.66, 2.66, 2.66, 2.92, 2.92, 3.0, 3.0, 3.01, 3.01, 3.11]}, "next_atom_beyond_those_A": 4.18, "Voronoi_volume_A3": 15.6}, "nearest_atom_to_that_site_now_A": 2.32, "Ti_to_that_A": 2.53, "over_the_lowest_form_eV": {"r²SCAN": 0.0}}, {"form": "B", "Ti": {"height_A": 0.77, "neighbours_A": {"Mo": [2.7, 2.75, 2.79, 2.86, 2.91, 2.93, 3.02, 3.05, 3.09, 3.2, 3.28, 3.3, 3.38]}, "next_atom_beyond_those_A": 3.52, "Voronoi_volume_A3": 18.5, "from_the_nearest_Mo_site_A": 0.2, "Bader_charge_e": 1.19}, "emptiest_Mo_site_before_it_was_emptied": {"height_A": 0.65, "neighbours_A": {"Mo": [2.53, 2.55, 2.66, 2.66, 2.66, 2.92, 2.92, 3.0, 3.0, 3.01, 3.01, 3.11]}, "next_atom_beyond_those_A": 4.18, "Voronoi_volume_A3": 15.6}, "nearest_atom_to_that_site_now_A": 2.32, "Ti_to_that_A": 2.89, "over_the_lowest_form_eV": {"r²SCAN": 0.26}}, {"form": "C", "Ti": {"height_A": 0.14, "neighbours_A": {"Mo": [2.67, 2.74, 2.74, 2.79, 2.79, 2.83, 2.97, 2.97, 3.25, 3.26, 3.26, 3.47, 3.48]}, "next_atom_beyond_those_A": 3.89, "Voronoi_volume_A3": 18.7, "from_the_nearest_Mo_site_A": 0.52, "Bader_charge_e": 1.17}, "emptiest_Mo_site_before_it_was_emptied": {"height_A": 1.87, "neighbours_A": {"Mo": [2.53, 2.66, 2.67, 2.68, 2.71, 2.71, 2.81, 2.81, 3.09, 3.09, 3.11, 3.15]}, "next_atom_beyond_those_A": 3.78, "Voronoi_volume_A3": 15.5}, "nearest_atom_to_that_site_now_A": 2.01, "Ti_to_that_A": 2.01, "over_the_lowest_form_eV": {"r²SCAN": 0.42}}, {"form": "D", "Ti": {"height_A": 0.58, "neighbours_A": {"Mo": [2.5, 2.59, 2.63, 2.72, 2.73, 2.9, 2.9, 2.92, 2.99, 3.0, 3.14]}, "next_atom_beyond_those_A": 4.09, "Voronoi_volume_A3": 16.1, "from_the_nearest_Mo_site_A": 0.07, "Bader_charge_e": 1.0}, "emptiest_Mo_site_before_it_was_emptied": {"height_A": 0.65, "neighbours_A": {"Mo": [2.53, 2.55, 2.66, 2.66, 2.66, 2.92, 2.92, 3.0, 3.0, 3.01, 3.01, 3.11]}, "next_atom_beyond_those_A": 4.18, "Voronoi_volume_A3": 15.6}, "nearest_atom_to_that_site_now_A": 2.35, "Ti_to_that_A": 2.88, "over_the_lowest_form_eV": {"r²SCAN": 0.61}}, {"form": "E", "Ti": {"height_A": 0.63, "neighbours_A": {"Mo": [2.5, 2.56, 2.64, 2.69, 2.69, 2.81, 2.95, 2.95, 2.99, 2.99, 3.06]}, "next_atom_beyond_those_A": 4.1, "Voronoi_volume_A3": 15.9, "from_the_nearest_Mo_site_A": 0.06, "Bader_charge_e": 1.01}, "emptiest_Mo_site_before_it_was_emptied": {"height_A": 0.65, "neighbours_A": {"Mo": [2.53, 2.55, 2.66, 2.66, 2.66, 2.92, 2.92, 3.0, 3.0, 3.01, 3.01, 3.11]}, "next_atom_beyond_those_A": 4.18, "Voronoi_volume_A3": 15.6}, "nearest_atom_to_that_site_now_A": 2.3, "Ti_to_that_A": 2.96, "over_the_lowest_form_eV": {"r²SCAN": 0.63}}, {"form": "F", "Ti": {"height_A": 0.6, "neighbours_A": {"Mo": [2.56, 2.6, 2.65, 2.73, 2.79, 2.87, 2.87, 2.89, 2.97, 3.04, 3.15]}, "next_atom_beyond_those_A": 4.09, "Voronoi_volume_A3": 17.3, "from_the_nearest_Mo_site_A": 0.09, "Bader_charge_e": 1.07}, "emptiest_Mo_site_before_it_was_emptied": {"height_A": 0.96, "neighbours_A": {"Mo": [2.66, 2.66, 2.78, 2.81, 2.81, 2.87, 3.0, 3.0, 3.24, 3.24, 3.25, 3.25, 3.25, 3.43]}, "next_atom_beyond_those_A": 3.78, "Voronoi_volume_A3": 17.8}, "nearest_atom_to_that_site_now_A": 2.42, "Ti_to_that_A": 2.92, "over_the_lowest_form_eV": {"r²SCAN": 1.5}}], "lowest_form_over_the_lowest_state_of_Ti_here_eV": {"r²SCAN": 1.64, "PBEsol": 1.74, "RPBE": 1.56}, "main_hops": [{"hop": 1, "between_forms": ["D", "E"], "atoms_that_move_A": [["Ti", 2.92]], "Ti_at_the_top": {"height_A": 0.23, "neighbours_A": {"Mo": [2.35, 2.58, 2.65, 2.65]}, "next_atom_beyond_those_A": 3.0, "Voronoi_volume_A3": 18.5, "Bader_charge_e": 1.07}, "top_over_its_two_ends_eV": {"r²SCAN": [0.81, 0.79]}, "top_over_the_lowest_form_eV": {"r²SCAN": 1.42}}, {"hop": 2, "between_forms": ["D", "one that isn't listed"], "atoms_that_move_A": [["Mo", 1.86]], "Mo_at_the_top": {"height_A": 2.09, "neighbours_A": {"Mo": [2.49, 2.72, 2.73, 2.8, 2.85, 2.86, 3.03, 3.04, 3.32], "Ti": [3.33]}, "next_atom_beyond_those_A": 3.67, "Voronoi_volume_A3": 19.0, "Bader_charge_e": 0.02}, "top_over_the_lowest_form_eV": {"r²SCAN": 1.52}}, {"hop": 3, "between_forms": ["C", "E"], "atoms_that_move_A": [["Mo", 2.49]], "Mo_at_the_top": {"height_A": 1.39, "neighbours_A": {"Ti": [2.37], "Mo": [2.56, 2.56, 2.59]}, "next_atom_beyond_those_A": 3.04, "Voronoi_volume_A3": 18.8, "Bader_charge_e": -0.13}, "top_over_its_two_ends_eV": {"r²SCAN": [1.11, 0.9]}, "top_over_the_lowest_form_eV": {"r²SCAN": 1.53}}, {"hop": 4, "between_forms": ["F", "D"], "atoms_that_move_A": [["Mo", 2.36]], "Mo_at_the_top": {"height_A": 0.69, "neighbours_A": {"Mo": [2.56, 2.66, 2.68, 2.71, 2.96, 3.12, 3.2], "Ti": [2.77]}, "next_atom_beyond_those_A": 3.37, "Voronoi_volume_A3": 20.0, "Bader_charge_e": -0.06}, "top_over_its_two_ends_eV": {"r²SCAN": [0.39, 1.28]}, "top_over_the_lowest_form_eV": {"r²SCAN": 1.88}}, {"hop": 5, "between_forms": ["B", "F"], "atoms_that_move_A": [["Ti", 2.8]], "Ti_at_the_top": {"height_A": 0.26, "neighbours_A": {"Mo": [2.5, 2.53, 2.66, 2.68, 2.81, 3.06]}, "next_atom_beyond_those_A": 3.18, "Voronoi_volume_A3": 20.3, "Bader_charge_e": 1.07}, "top_over_its_two_ends_eV": {"r²SCAN": [1.63, 0.39]}, "top_over_the_lowest_form_eV": {"r²SCAN": 1.89}}], "lowest_route_along_[1-10]": {"hops_in_a_repeat": 10, "repeat_A": {"[1-10]": 4.46, "[11-3]": 0.0}, "highest_hop": 5, "migration_barrier_eV": {"r²SCAN": 1.89, "PBEsol": 1.84, "RPBE": 1.77}}, "lowest_route_along_[11-3]": {"hops_in_a_repeat": 8, "repeat_A": {"[1-10]": 0.0, "[11-3]": 5.22}, "highest_hop": 3, "migration_barrier_eV": {"r²SCAN": 1.53, "PBEsol": 1.49, "RPBE": 1.5}}}, {"defect": "Ti as an interstitial, or on a site beside an interstitial Mo atom", "searched": {"PET-MAD": {"starts": 151, "forms": 127, "paths": 1753}, "r²SCAN": {"forms": 32, "paths": 9, "further_tops_looked_at": 63}}, "forms": [{"form": "A", "Ti": {"height_A": 0.56, "neighbours_A": {"Mo": [2.67, 2.68, 2.85, 2.85, 2.97, 2.98, 3.1, 3.1, 3.16, 3.17, 3.2, 3.33, 3.34]}, "next_atom_beyond_those_A": 3.47, "Voronoi_volume_A3": 18.5, "from_the_nearest_Mo_site_A": 0.4, "Bader_charge_e": 1.25}, "Mo_atom_farthest_off_a_site": {"height_A": 0.88, "neighbours_A": {"Mo": [2.28, 2.39, 2.53, 2.68, 2.68, 2.74, 2.74, 2.89, 2.9]}, "next_atom_beyond_those_A": 3.1, "Voronoi_volume_A3": 14.1, "from_the_nearest_Mo_site_A": 1.74}, "Ti_to_that_A": 3.1, "host_atoms_well_off_their_sites": 2, "over_the_lowest_form_eV": {"r²SCAN": 0.0}}, {"form": "B", "Ti": {"height_A": 0.65, "neighbours_A": {"Mo": [2.68, 2.68, 2.85, 2.86, 2.95, 2.95, 3.07, 3.11, 3.16, 3.19, 3.23, 3.24, 3.34]}, "next_atom_beyond_those_A": 3.54, "Voronoi_volume_A3": 18.5, "from_the_nearest_Mo_site_A": 0.32, "Bader_charge_e": 1.26}, "Mo_atom_farthest_off_a_site": {"height_A": 0.84, "neighbours_A": {"Mo": [2.28, 2.36, 2.54, 2.69, 2.69, 2.76, 2.76, 2.88, 2.89]}, "next_atom_beyond_those_A": 3.07, "Voronoi_volume_A3": 14.1, "from_the_nearest_Mo_site_A": 1.77}, "Ti_to_that_A": 3.07, "host_atoms_well_off_their_sites": 2, "over_the_lowest_form_eV": {"r²SCAN": 0.01}}, {"form": "C", "Ti": {"height_A": 0.58, "neighbours_A": {"Mo": [2.67, 2.68, 2.84, 2.86, 2.96, 2.97, 3.08, 3.13, 3.17, 3.17, 3.18, 3.3, 3.34]}, "next_atom_beyond_those_A": 3.49, "Voronoi_volume_A3": 18.5, "from_the_nearest_Mo_site_A": 0.38, "Bader_charge_e": 1.25}, "Mo_atom_farthest_off_a_site": {"height_A": 0.87, "neighbours_A": {"Mo": [2.28, 2.38, 2.53, 2.67, 2.69, 2.74, 2.75, 2.89, 2.89]}, "next_atom_beyond_those_A": 3.08, "Voronoi_volume_A3": 14.1, "from_the_nearest_Mo_site_A": 1.75}, "Ti_to_that_A": 3.08, "host_atoms_well_off_their_sites": 2, "over_the_lowest_form_eV": {"r²SCAN": 0.03}}, {"form": "D", "Ti": {"height_A": 0.81, "neighbours_A": {"Mo": [2.24, 2.32]}, "next_atom_beyond_those_A": 2.56, "Voronoi_volume_A3": 13.9, "from_the_nearest_Mo_site_A": 1.79, "Bader_charge_e": 0.85}, "host_atoms_well_off_their_sites": 1, "over_the_lowest_form_eV": {"r²SCAN": 0.11}}, {"form": "E", "Ti": {"height_A": 1.59, "neighbours_A": {"Mo": [2.18, 2.41, 2.62, 2.62, 2.79, 2.83]}, "next_atom_beyond_those_A": 3.03, "Voronoi_volume_A3": 14.9, "from_the_nearest_Mo_site_A": 0.76, "Bader_charge_e": 0.96}, "Mo_atom_farthest_off_a_site": {"height_A": 0.4, "neighbours_A": {"Ti": [2.18], "Mo": [2.41, 2.5, 2.67, 2.68, 2.74, 2.74]}, "next_atom_beyond_those_A": 2.9, "Voronoi_volume_A3": 13.8, "from_the_nearest_Mo_site_A": 1.44}, "Ti_to_that_A": 2.18, "host_atoms_well_off_their_sites": 1, "over_the_lowest_form_eV": {"r²SCAN": 0.18}}, {"form": "F", "Ti": {"height_A": 1.86, "neighbours_A": {"Mo": [2.6, 2.68, 2.69, 2.7, 2.72, 2.74, 2.76, 2.78, 3.1, 3.11, 3.15, 3.18, 3.24, 3.29]}, "next_atom_beyond_those_A": 4.14, "Voronoi_volume_A3": 15.5, "from_the_nearest_Mo_site_A": 0.1, "Bader_charge_e": 1.16}, "Mo_atom_farthest_off_a_site": {"height_A": 0.91, "neighbours_A": {"Mo": [2.28, 2.41, 2.49, 2.65, 2.65, 2.74, 2.74, 2.88, 2.89]}, "next_atom_beyond_those_A": 3.14, "Voronoi_volume_A3": 14.0, "from_the_nearest_Mo_site_A": 1.74}, "Ti_to_that_A": 4.14, "host_atoms_well_off_their_sites": 2, "over_the_lowest_form_eV": {"r²SCAN": 0.24}}, {"form": "G", "Ti": {"height_A": 1.24, "neighbours_A": {"Mo": [2.69, 2.7, 2.72, 2.72, 2.76, 2.76, 2.78, 2.8, 3.08, 3.08, 3.1, 3.1, 3.18, 3.21]}, "next_atom_beyond_those_A": 3.98, "Voronoi_volume_A3": 15.7, "from_the_nearest_Mo_site_A": 0.31, "Bader_charge_e": 1.2}, "Mo_atom_farthest_off_a_site": {"height_A": 2.16, "neighbours_A": {"Mo": [2.3, 2.34, 2.56, 2.67, 2.67, 2.76, 2.76, 2.89, 2.89]}, "next_atom_beyond_those_A": 3.15, "Voronoi_volume_A3": 14.3, "from_the_nearest_Mo_site_A": 1.27}, "Ti_to_that_A": 3.98, "host_atoms_well_off_their_sites": 3, "over_the_lowest_form_eV": {"r²SCAN": 0.4}}, {"form": "H", "Ti": {"height_A": 0.4, "neighbours_A": {"Mo": [2.6, 2.63, 2.63, 2.72, 2.87, 2.91, 2.91, 3.02, 3.26, 3.27]}, "next_atom_beyond_those_A": 3.28, "Voronoi_volume_A3": 17.3, "from_the_nearest_Mo_site_A": 0.66, "Bader_charge_e": 1.12}, "Mo_atom_farthest_off_a_site": {"height_A": 0.81, "neighbours_A": {"Mo": [2.28, 2.33]}, "next_atom_beyond_those_A": 2.6, "Voronoi_volume_A3": 14.0, "from_the_nearest_Mo_site_A": 1.78}, "Ti_to_that_A": 2.6, "host_atoms_well_off_their_sites": 1, "over_the_lowest_form_eV": {"r²SCAN": 0.41}}, {"form": "I", "Ti": {"height_A": 1.68, "neighbours_A": {"Mo": [2.41, 2.46, 2.53, 2.63, 2.75, 2.92, 2.97]}, "next_atom_beyond_those_A": 3.05, "Voronoi_volume_A3": 16.1, "from_the_nearest_Mo_site_A": 1.5, "Bader_charge_e": 1.02}, "host_atoms_well_off_their_sites": 3, "over_the_lowest_form_eV": {"r²SCAN": 0.83}}], "lowest_form_over_the_lowest_state_of_Ti_here_eV": {"r²SCAN": 2.16, "PBEsol": 2.2, "RPBE": 2.04}, "main_hops": [{"hop": 1, "between_forms": ["E", "D"], "atoms_that_move_A": [["Ti", 1.93]], "Ti_at_the_top": {"height_A": 1.16, "neighbours_A": {"Mo": [2.32, 2.34, 2.53, 2.53, 2.69, 2.82, 2.88, 2.88]}, "next_atom_beyond_those_A": 3.2, "Voronoi_volume_A3": 15.1, "Bader_charge_e": 0.9}, "top_over_its_two_ends_eV": {"r²SCAN": [0.41, 0.48]}, "top_over_the_lowest_form_eV": {"r²SCAN": 0.59}}, {"hop": 2, "between_forms": ["H", "one that isn't listed"], "atoms_that_move_A": [["Mo", 2.09], ["Ti", 0.88]], "Ti_at_the_top": {"height_A": 0.07, "neighbours_A": {"Mo": [2.32, 2.52, 2.61, 2.61, 2.75, 2.86, 2.87, 2.95, 3.07, 3.07]}, "next_atom_beyond_those_A": 3.43, "Voronoi_volume_A3": 15.7, "Bader_charge_e": 0.97}, "top_over_the_lowest_form_eV": {"r²SCAN": 0.64}}, {"hop": 3, "between_forms": ["H", "G"], "atoms_that_move_A": [["Mo", 1.17], ["Ti", 0.97], ["Mo", 0.89], ["Mo", 0.81]], "Ti_at_the_top": {"height_A": 1.07, "neighbours_A": {"Mo": [2.73, 2.73, 2.77, 2.81, 2.81, 2.81, 2.86, 2.96, 2.97, 3.19, 3.2, 3.28, 3.31]}, "next_atom_beyond_those_A": 3.63, "Voronoi_volume_A3": 17.5, "Bader_charge_e": 1.24}, "top_over_its_two_ends_eV": {"r²SCAN": [0.25, 0.26]}, "top_over_the_lowest_form_eV": {"r²SCAN": 0.65}}, {"hop": 4, "between_forms": ["one that isn't listed", "F"], "atoms_that_move_A": [["Mo", 1.6], ["Mo", 1.25]], "Mo_at_the_top": {"height_A": 1.33, "neighbours_A": {"Mo": [2.31, 2.41]}, "next_atom_beyond_those_A": 2.76, "Voronoi_volume_A3": 16.0, "Bader_charge_e": -0.1}, "top_over_the_lowest_form_eV": {"r²SCAN": 0.98}}, {"hop": 5, "between_forms": ["I", "E"], "atoms_that_move_A": [["Mo", 1.22], ["Mo", 1.09], ["Ti", 1.01]], "Ti_at_the_top": {"height_A": 1.62, "neighbours_A": {"Mo": [2.29, 2.46, 2.51, 2.56, 2.77, 2.85]}, "next_atom_beyond_those_A": 3.02, "Voronoi_volume_A3": 15.7, "Bader_charge_e": 0.94}, "top_over_its_two_ends_eV": {"r²SCAN": [0.17, 0.82]}, "top_over_the_lowest_form_eV": {"r²SCAN": 1.0}}, {"hop": 6, "between_forms": ["I", "F"], "atoms_that_move_A": [["Ti", 1.51], ["Mo", 1.42], ["Mo", 1.25], ["Mo", 1.0], ["Mo", 0.98]], "Ti_at_the_top": {"height_A": 1.81, "neighbours_A": {"Mo": [2.45, 2.53, 2.64, 2.72, 2.73, 2.79, 2.8, 2.86]}, "next_atom_beyond_those_A": 3.16, "Voronoi_volume_A3": 16.1, "Bader_charge_e": 1.02}, "top_over_its_two_ends_eV": {"r²SCAN": [0.22, 0.81]}, "top_over_the_lowest_form_eV": {"r²SCAN": 1.05}}], "lowest_route_along_[1-10]": {"hops_in_a_repeat": 6, "repeat_A": {"[1-10]": 4.46, "[11-3]": 0.0}, "highest_hop": 6, "migration_barrier_eV": {"r²SCAN": 1.05, "PBEsol": 1.0, "RPBE": 1.02}}, "lowest_route_along_[11-3]": {"hops_in_a_repeat": 12, "repeat_A": {"[1-10]": 0.0, "[11-3]": 5.22}, "highest_hop": 3, "migration_barrier_eV": {"r²SCAN": 0.65, "PBEsol": 0.67, "RPBE": 0.64}}}], "result": {"in the perfect crystal": {"carried_in_r²SCAN_by": "Ti in place of Mo, with one Mo vacancy", "activation_energy_eV": {"r²SCAN": 4.56, "PBEsol": 4.38, "RPBE": 4.09}}, "along [1-10]": {"carried_in_r²SCAN_by": "Ti as an interstitial, or on a site beside an interstitial Mo atom", "activation_energy_eV": {"r²SCAN": 3.21, "PBEsol": 3.2, "RPBE": 3.06}}, "along [11-3]": {"carried_in_r²SCAN_by": "Ti as an interstitial, or on a site beside an interstitial Mo atom", "activation_energy_eV": {"r²SCAN": 2.82, "PBEsol": 2.87, "RPBE": 2.68}}, "segregation_energy_eV_negative_if_bound": {"r²SCAN": 0.1, "PBEsol": 0.1, "RPBE": 0.09}, "easiest_top_over_the_lowest_state_in_the_perfect_crystal_eV": {"r²SCAN": 2.92, "PBEsol": 2.97, "RPBE": 2.77}, "easiest_direction_less_the_perfect_crystal_eV": {"r²SCAN": -1.74, "PBEsol": -1.51, "RPBE": -1.41}, "agreement": "The methods agree on the sign. In r²SCAN, PBEsol and RPBE the activation energy is lower along the boundary. They span 0.33 eV, or 19% of the largest.", "with_the_segregation_energy_counted": {"about": "That difference plus the segregation energy is the change in the activation energy of the flux of Ti, while it's dilute and in equilibrium with the perfect crystal. A strongly bound one soon fills its sites, and then gains less.", "easiest_direction_less_the_perfect_crystal_eV": {"r²SCAN": -1.64, "PBEsol": -1.41, "RPBE": -1.32}, "agreement": "The methods agree on the sign. In r²SCAN, PBEsol and RPBE that flux has a lower activation energy along the boundary. They span 0.32 eV, or 20% of the largest."}, "log10_rates": {"about": "The common logarithm of (kT/h) exp(−E/kT), per second, with that activation energy as E. The prefactor is assumed, and entropies and correlation are left out, so it may be off by a few powers of ten.", "at_100_C": {"easiest direction": {"r²SCAN": -25.2, "PBEsol": -25.9, "RPBE": -23.3, "spread": 2.6}, "perfect crystal": {"r²SCAN": -48.7, "PBEsol": -46.3, "RPBE": -42.3, "spread": 6.4}}, "at_400_C": {"easiest direction": {"r²SCAN": -8.0, "PBEsol": -8.3, "RPBE": -6.9, "spread": 1.4}, "perfect crystal": {"r²SCAN": -21.0, "PBEsol": -19.6, "RPBE": -17.5, "spread": 3.5}}}}, "structures": {"of": "Ti as an interstitial, or on a site beside an interstitial Mo atom, at the boundary, relaxed in r²SCAN", "cell_A": [[8.9117, 5.225, 0.0], [-8.9117, 5.225, 0.0], [0.0, 0.0, 25.9668]], "boundary_at_z_A": 12.98, "symbols": "Mo Mo Mo Mo Mo Mo Mo Mo Mo Mo Mo Mo Mo Mo Mo Mo Mo Mo Mo Mo Mo Mo Mo Mo Mo Mo Mo Mo Mo Mo Mo Mo Mo Mo Mo Mo Mo Mo Mo Mo Mo Mo Mo Mo Mo Mo Mo Mo Mo Mo Mo Mo Mo Mo Mo Mo Mo Mo Mo Mo Mo Mo Mo Mo Mo Mo Mo Mo Mo Mo Mo Mo Mo Mo Mo Mo Mo Mo Mo Mo Mo Mo Mo Mo Mo Mo Mo Mo Mo Mo Mo Mo Mo Mo Mo Mo Mo Mo Mo Mo Mo Mo Mo Mo Mo Mo Mo Mo Mo Mo Mo Mo Mo Mo Mo Mo Mo Mo Mo Mo Mo Mo Mo Mo Mo Mo Mo Mo Mo Mo Mo Mo Mo Mo Mo Mo Mo Mo Mo Mo Mo Mo Mo Mo Mo Mo Mo Mo Mo Mo Mo Mo Ti", "lowest_form_A": [[-4.46, 6.32, 0.65], [-2.23, 10.14, 0.96], [-4.46, 8.68, 1.87], [-4.46, 6.07, 24.1], [-2.23, 7.52, 25.01], [-4.46, 8.94, 25.31], [0.0, 1.1, 0.65], [2.23, 4.91, 0.96], [0.0, 3.46, 1.87], [0.0, 0.85, 24.1], [2.23, 2.3, 25.01], [0.0, 3.71, 25.31], [0.0, 6.32, 0.65], [2.23, 10.14, 0.96], [0.0, 8.68, 1.87], [0.0, 6.07, 24.1], [2.23, 7.52, 25.01], [0.0, 8.94, 25.31], [4.46, 6.32, 0.65], [6.68, 10.14, 0.96], [4.46, 8.68, 1.87], [4.46, 6.07, 24.1], [6.68, 7.52, 25.01], [4.46, 8.94, 25.31], [-2.23, 7.25, 2.44], [-4.45, 5.8, 3.13], [-2.23, 9.61, 3.76], [-4.45, 8.19, 4.47], [-2.22, 6.75, 5.12], [-4.44, 5.32, 5.77], [-2.23, 9.12, 6.46], [-4.43, 7.71, 7.11], [-2.21, 6.24, 7.82], [-4.45, 10.07, 8.46], [-2.21, 8.61, 9.17], [-2.2, 5.71, 10.58], [-4.43, 9.49, 11.03], [-2.26, 8.0, 12.58], [-4.46, 6.64, 12.3], [-4.42, 9.43, 13.59], [-2.23, 5.62, 14.1], [-4.44, 7.08, 14.85], [-2.23, 8.45, 15.5], [-4.44, 9.9, 16.18], [-2.23, 6.08, 16.82], [-4.45, 7.52, 17.52], [-2.23, 8.93, 18.18], [-4.45, 10.36, 18.84], [-2.22, 6.56, 19.52], [-4.46, 7.98, 20.18], [-2.23, 9.4, 20.86], [-4.46, 5.6, 21.5], [-2.23, 7.03, 22.2], [-4.46, 8.43, 22.83], [-2.23, 9.87, 23.53], [2.23, 2.02, 2.43], [-0.01, 0.58, 3.13], [2.23, 4.4, 3.76], [-0.01, 2.96, 4.47], [2.23, 1.54, 5.08], [-0.02, 0.1, 5.77], [2.23, 3.92, 6.45], [-0.02, 2.48, 7.11], [2.23, 1.06, 7.64], [-0.0, 4.84, 8.46], [2.23, 3.47, 9.14], [-0.07, 2.0, 9.77], [2.23, -0.17, 12.1], [-0.02, 4.26, 11.03], [-6.68, 6.01, 10.03], [0.01, 1.42, 12.3], [-0.01, 4.2, 13.59], [2.23, 0.45, 14.4], [-0.01, 1.85, 14.85], [2.23, 3.26, 15.5], [-0.01, 4.67, 16.18], [2.23, 0.87, 16.9], [-0.0, 2.29, 17.52], [2.23, 3.72, 18.17], [0.0, 5.13, 18.84], [2.23, 1.34, 19.53], [0.0, 2.76, 20.18], [2.23, 4.18, 20.86], [-0.0, 0.37, 21.5], [2.23, 1.8, 22.21], [0.0, 3.21, 22.83], [2.23, 4.65, 23.53], [2.23, 7.25, 2.43], [0.0, 5.8, 3.14], [2.23, 9.61, 3.76], [-0.0, 8.18, 4.47], [2.23, 6.76, 5.12], [0.0, 5.33, 5.79], [2.23, 9.11, 6.45], [0.01, 7.69, 7.13], [2.23, 6.27, 7.82], [-0.02, 10.06, 8.43], [2.23, 8.63, 9.18], [-0.0, 7.17, 9.78], [2.23, 5.71, 10.61], [-0.06, 9.43, 11.0], [2.24, 7.85, 12.79], [-0.02, 6.64, 12.3], [-0.05, 9.38, 13.63], [2.23, 5.58, 14.13], [-0.01, 7.05, 14.86], [2.23, 8.44, 15.52], [-0.02, 9.89, 16.21], [2.23, 6.08, 16.83], [0.0, 7.51, 17.52], [2.23, 8.92, 18.19], [-0.01, 10.36, 18.86], [2.23, 6.56, 19.52], [-0.0, 7.98, 20.18], [2.23, 9.4, 20.86], [-0.0, 5.6, 21.5], [2.23, 7.03, 22.2], [0.0, 8.43, 22.83], [2.23, 9.88, 23.53], [6.68, 7.24, 2.44], [4.46, 5.81, 3.14], [6.69, 9.62, 3.76], [4.46, 8.18, 4.47], [6.68, 6.76, 5.12], [4.46, 5.33, 5.79], [6.68, 9.12, 6.46], [4.45, 7.69, 7.14], [6.67, 6.24, 7.82], [4.48, 10.06, 8.43], [6.67, 8.61, 9.17], [4.46, 7.17, 9.78], [6.66, 5.71, 10.58], [4.52, 9.43, 10.99], [6.73, 8.0, 12.58], [4.48, 6.64, 12.3], [4.52, 9.38, 13.63], [6.7, 5.63, 14.1], [4.48, 7.05, 14.86], [6.7, 8.46, 15.5], [4.48, 9.89, 16.21], [6.69, 6.08, 16.82], [4.46, 7.51, 17.52], [6.69, 8.93, 18.18], [4.47, 10.36, 18.86], [6.68, 6.56, 19.52], [4.46, 7.97, 20.18], [6.69, 9.4, 20.86], [4.46, 5.6, 21.5], [6.69, 7.03, 22.2], [4.46, 8.43, 22.83], [6.68, 9.88, 23.53], [-4.38, 7.23, 9.77], [2.24, 2.91, 12.42]], "top_of_the_easiest_route_A": [[-4.46, 6.32, 0.65], [-2.23, 10.14, 0.96], [-4.46, 8.68, 1.87], [-4.46, 6.07, 24.1], [-2.23, 7.52, 25.01], [-4.46, 8.94, 25.31], [0.0, 1.1, 0.65], [2.23, 4.91, 0.96], [0.0, 3.46, 1.87], [0.0, 0.85, 24.1], [2.23, 2.3, 25.01], [0.0, 3.71, 25.31], [0.0, 6.32, 0.65], [2.23, 10.14, 0.96], [0.0, 8.68, 1.87], [0.0, 6.07, 24.1], [2.23, 7.52, 25.01], [0.0, 8.94, 25.31], [4.46, 6.32, 0.65], [6.68, 10.14, 0.96], [4.46, 8.68, 1.87], [4.46, 6.07, 24.1], [6.68, 7.52, 25.01], [4.46, 8.94, 25.31], [-2.23, 7.27, 2.44], [-4.46, 5.84, 3.13], [-2.23, 9.66, 3.75], [-4.46, 8.24, 4.47], [-2.22, 6.83, 5.11], [-4.46, 5.4, 5.79], [-2.22, 9.2, 6.44], [-4.45, 7.79, 7.12], [-2.22, 6.37, 7.79], [-4.46, 10.18, 8.41], [-2.22, 8.74, 9.09], [-4.43, 7.36, 9.8], [-2.22, 5.92, 10.5], [-4.47, 9.73, 11.06], [-4.5, 6.86, 12.37], [-4.43, 9.33, 13.61], [-2.22, 5.51, 13.64], [-4.47, 6.88, 14.92], [-2.23, 8.15, 15.56], [-4.55, 9.73, 16.24], [-2.23, 5.91, 16.81], [-4.48, 7.38, 17.52], [-2.23, 8.79, 18.2], [-4.48, 10.25, 18.86], [-2.23, 6.46, 19.51], [-4.46, 7.9, 20.18], [-2.23, 9.33, 20.87], [-4.46, 5.54, 21.5], [-2.23, 6.98, 22.21], [-4.46, 8.4, 22.83], [-2.23, 9.84, 23.54], [2.23, 2.05, 2.44], [0.0, 0.61, 3.13], [2.23, 4.44, 3.76], [0.0, 3.01, 4.47], [2.23, 1.6, 5.11], [0.01, 0.17, 5.78], [2.23, 3.99, 6.45], [0.01, 2.58, 7.11], [2.24, 1.15, 7.8], [0.01, 4.97, 8.46], [2.24, 3.53, 9.13], [0.03, 2.16, 9.77], [2.24, 0.68, 10.46], [0.05, 4.54, 11.13], [2.26, 3.08, 11.9], [0.12, 1.7, 12.32], [-0.04, 4.08, 13.64], [2.25, 0.21, 13.87], [-0.0, 1.65, 14.93], [2.22, 3.09, 15.4], [-0.0, 4.54, 16.16], [2.23, 0.73, 16.8], [0.02, 2.18, 17.51], [2.2, 3.59, 18.17], [-0.0, 5.03, 18.83], [2.22, 1.24, 19.51], [0.0, 2.68, 20.19], [2.22, 4.11, 20.86], [0.0, 0.32, 21.51], [2.23, 1.76, 22.2], [-0.0, 3.18, 22.83], [2.23, 4.62, 23.54], [2.23, 7.27, 2.44], [0.0, 5.84, 3.13], [2.23, 9.66, 3.76], [0.0, 8.24, 4.47], [2.23, 6.82, 5.11], [0.01, 5.4, 5.79], [2.24, 9.21, 6.44], [0.01, 7.79, 7.12], [2.23, 6.38, 7.8], [0.03, 10.18, 8.41], [2.24, 8.76, 9.13], [-0.01, 7.36, 9.8], [2.24, 5.91, 10.46], [0.04, 9.73, 11.06], [2.21, 8.31, 11.9], [0.06, 6.87, 12.37], [-0.03, 9.33, 13.61], [2.2, 5.43, 13.89], [0.01, 6.88, 14.92], [2.23, 8.32, 15.4], [0.08, 9.73, 16.23], [2.22, 5.96, 16.81], [0.02, 7.38, 17.52], [2.24, 8.82, 18.17], [0.02, 10.25, 18.86], [2.23, 6.46, 19.51], [0.0, 7.9, 20.18], [2.23, 9.33, 20.86], [-0.0, 5.54, 21.5], [2.23, 6.98, 22.21], [0.0, 8.4, 22.83], [2.23, 9.85, 23.54], [6.68, 7.28, 2.43], [4.46, 5.84, 3.13], [6.68, 9.66, 3.76], [4.46, 8.24, 4.47], [6.69, 6.82, 5.1], [4.45, 5.4, 5.77], [6.69, 9.23, 6.45], [4.46, 7.81, 7.12], [6.69, 6.39, 7.71], [4.46, 10.19, 8.46], [6.69, 8.79, 9.14], [4.45, 7.38, 9.77], [6.7, 5.92, 10.22], [4.43, 9.77, 11.13], [6.69, 8.44, 11.87], [4.36, 6.92, 12.32], [4.5, 9.3, 13.64], [6.67, 5.3, 14.77], [4.44, 6.88, 14.93], [6.68, 8.31, 15.42], [4.45, 9.77, 16.16], [6.68, 5.99, 17.06], [4.43, 7.41, 17.51], [6.68, 8.84, 18.17], [4.45, 10.26, 18.83], [6.68, 6.48, 19.57], [4.45, 7.91, 20.19], [6.68, 9.35, 20.86], [4.45, 5.54, 21.51], [6.68, 6.99, 22.22], [4.45, 8.4, 22.83], [6.68, 9.85, 23.54], [-2.21, 11.02, 12.58], [-2.22, 8.3, 11.91]]}, "run_times": ["search for forms and paths on the learned potential PET-MAD, 35 runs (127 to 153 atoms): 2 to 3,904 s each on 8 vCPUs (AMD EPYC, Intel Xeon).", "search for forms and paths on the learned potential PET-MAD, 2 runs (151 to 153 atoms): 1,365 to 3,912 s each on 16 vCPUs (Intel Xeon).", "force constants on the learned potential PET-MAD, from which DFT's optimiser starts, 28 runs (151 to 153 atoms): 31 to 295 s each on 8 vCPUs (AMD EPYC, Intel Xeon).", "r²SCAN relaxations of forms, paths and saddles in the DFT code, 41 runs (151 to 153 atoms): 12 to 226 s each on one H100.", "r²SCAN single point, with a search for lower electronic states, in the DFT code, 30 runs (127 to 153 atoms): 36 to 58 s each on one H100.", "PBEsol stresses of the perfect crystal, for its lattice, in the DFT code (1 atoms): 5 s on 16 vCPUs (AMD EPYC).", "PBEsol single point, with a search for lower electronic states, in the DFT code, 14 runs (151 to 153 atoms): 21 to 29 s each on one H100.", "RPBE stresses of the perfect crystal, for its lattice, in the DFT code (1 atoms): 4 s on 16 vCPUs (AMD EPYC).", "RPBE single point, with a search for lower electronic states, in the DFT code, 14 runs (151 to 153 atoms): 23 to 37 s each on one H100.", "r²SCAN single point, with a search for lower electronic states, in the DFT code, 7 runs (127 to 152 atoms): 33 to 46 s each on one H200.", "r²SCAN relaxations of forms, paths and saddles in the DFT code, 8 runs (127 to 128 atoms): 226 to 912 s each on 8 vCPUs (AMD EPYC).", "PBEsol single point, with a search for lower electronic states, in the DFT code (128 atoms): 35 s on one H200.", "RPBE single point, with a search for lower electronic states, in the DFT code (128 atoms): 23 s on one H200.", "PBEsol single point, with a search for lower electronic states, in the DFT code, 4 runs (127 to 128 atoms): 105 to 200 s each on 16 vCPUs (AMD EPYC).", "RPBE single point, with a search for lower electronic states, in the DFT code, 4 runs (127 to 128 atoms): 136 to 144 s each on 16 vCPUs (AMD EPYC).", "r²SCAN single point, with a search for lower electronic states, in the DFT code (128 atoms): 265 s on 16 vCPUs (AMD EPYC)."]}